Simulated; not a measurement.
{"material": "Cmc2₁ Ag₂GeS₃(100) on Pm-3m Ca₃PN(110)", "family": "junctions of semiconductors and insulators", "design": {"substrate": "Ca3PN", "film": "Ag2GeS3", "fit": 1}, "method": "One abrupt interface between two stoichiometric slabs in vacuum, at 0 K, with the film strained to the substrate. Indices are on the axes of each space group's standard setting. Each crystal was relaxed beforehand in r²SCAN+rVV10 in VASP. The learned potential PET-MAD ranked its faces and endings, and with D3 chose the arrangement, and but for magnetic metals and some other magnets set the film's thinning and inner displacements and each slab's far face, which DFT holds as they are. r²SCAN+rVV10 in our DFT code (PAW, 480 eV, dipole correction) relaxed up to 6 Å on each side of the interface, and the same atoms of each slab alone, for up to three pairs of endings. The values are those of the pair with the highest work of separation less the cost of its two cuts, which is the potential's less what the bare slabs gain in DFT. Band edges are those of the unstrained bulk crystals in HSE06, plus any spin–orbit shift from r²SCAN in VASP, lined up by the atoms' potentials in each slab's middle, and followed to the interface along any field there.", "check_against_measurements": {"summary": "The valence offsets were compared with published measurements on 103 pairs, whatever face was measured, and the conduction offsets on 40, many of them derived from measured gaps. They were 0.91 and 0.93 eV off (root mean square). Half of the valence offsets were within 0.38 eV, but 19 missed by over 1 eV, and the worst by 3.9 eV. Sorted afterwards, those with a face that is said to be made neutral by a partly filled plane, or with a warning of a field, did no better than predicting no change, and those with a gap of over 6 eV were about 1.2 eV off. The work and the dipole are unchecked. About a fifth of the library was added after this comparison: most of its magnets, ordered alloys and semimetals, every crystal of over 24 atoms, and those with Pr, Nd or a noble gas.", "properties": {"valence offset": {"bar": "missed, with a mean error in a change of 0.92 eV, against a bar of 0.35 and 1.76 for predicting no change", "least_change_taken_as_resolved": "0.95 eV"}, "conduction offset": {"bar": "missed, with a mean error in a change of 0.70 eV, against a bar of 0.35 and 1.42 for predicting no change", "least_change_taken_as_resolved": "0.95 eV"}}}, "warnings": ["Nothing tests how far the two crystals would react in time, or whether this interface could be grown. Other faces, endings or oxygen contents can give very different values."], "caution": "Some of these results are doubtful; see the notes after them.", "substrate": {"formula": "Ca3PN", "space_group": "Pm-3m", "lattice_lengths_A": [4.697, 4.697, 4.697], "face": "(110)", "cells_in_the_ending": 1, "outer_planes_before_relaxing": "Ca, CaPN at 1.7 Å (the cut goes through a plane of Ca₂, and leaves it partly filled, with Ca)", "on_the_relaxed_bare_face": "each element's outermost atom lies at a depth of 0.0 Å for Ca, 1.0 Å for N and 1.3 Å for P", "hse06_gap_eV": 1.62, "r2scan_rvv10_gap_without_spin_orbit_coupling_eV": 1.11, "spin_orbit_coupling_included": false, "bare_ionisation_energy_eV": 2.19, "bare_electron_affinity_eV": 0.57}, "film": {"formula": "Ag2GeS3", "space_group": "Cmc2_1", "lattice_lengths_A": [11.71, 6.995, 6.43], "face": "(100)", "cells_in_the_ending": 1, "outer_planes_before_relaxing": "Ag₂S₂, Ge₂S₂ at 1.8 Å", "on_the_relaxed_bare_face": "each element's outermost atom lies at a depth of 0.0 Å for S, 0.7 Å for Ag and 1.8 Å for Ge", "note": "The lattice lengths are the unstrained crystal's, and the bare levels the strained film's.", "hse06_gap_eV": 1.62, "r2scan_rvv10_gap_without_spin_orbit_coupling_eV": 0.92, "spin_orbit_coupling_included": true, "bare_ionisation_energy_eV": 6.23, "bare_electron_affinity_eV": 4.6}, "fit": "2 cells of Ag₂GeS₃(100) on 3 of Ca₃PN(110), with [001] along [1-10], in 93.6 Å² and 201 atoms; the film is strained by +3.3% and +0.7% in the plane and −2.6% along its normal", "values": {"valence_offset_eV": -1.4, "conduction_offset_eV": -1.4, "work_of_separation_J_per_m2": 1.1, "shortest_distance_across_A": 2.45, "interface_dipole_eV": 2.63, "alignment": "staggered (type II), with the lower conduction edge in Ag₂GeS₃ and the higher valence edge in Ca₃PN"}, "standard_errors": {"valence_offset_eV": 0.2, "conduction_offset_eV": 0.2, "interface_dipole_eV": 0.2}, "definitions": {"valence_offset_eV": "The film's valence edge less the substrate's.", "conduction_offset_eV": "The film's conduction edge less the substrate's.", "work_of_separation_J_per_m2": "The energy to part the interface into two relaxed slabs, with the film still strained.", "shortest_distance_across_A": "The shortest distance between an atom of the substrate and one of the film.", "interface_dipole_eV": "How far joining raises the film's levels against the substrate's, from where a common vacuum level puts them.", "standard_errors": "Rough allowances for tied endings, a field in a slab, charge in r²SCAN's bands or a semimetal's gap on the k-mesh. They aren't statistical, and leave out the method's own error."}, "search": ["the learned potential PET-MAD, with D3's dispersion, relaxed 32 placings, and has a work of separation of 1.34 J/m² for this one", "Ca₃PN ends, before relaxing and in one cell of its face, in Ca, CaPN at 1.7 Å (the cut goes through a plane of Ca₂, and leaves it partly filled, with Ca)", "Ag₂GeS₃ ends, before relaxing and in one cell of its face, in Ag₂S₂, Ge₂S₂ at 1.8 Å"], "other_endings": [], "bonding": "shortest distance across 2.45 Å (Ag–P, the film's atom first); contacts within 1.17 times their covalent radii and 0.7 Å of both atoms' shortest: Ag–P 2.1 per nm² at 2.45–2.53 Å, S–Ca 12.8 per nm² at 2.79–3.19 Å, Ag–Ca 1.1 per nm² at 3.07 Å", "structure": {"cell_A": [[0.0, 6.643, 0.0], [-14.092, 0.0, 0.0], [0.0, 0.0, 57.6]], "symbols": "Ca Ca P N Ca Ca Ca P N Ca Ca Ca P N Ca Ca Ca P N Ca Ca Ca P N Ca Ca Ca P N Ca Ca Ca P N Ca Ca Ca P N Ca Ca Ca P N Ca Ca Ca P N Ca Ca Ca P N Ca Ca Ca P N Ca Ca Ca P N Ca Ca Ca P N Ca Ca Ca P N Ca Ca Ca P N Ca Ca Ca P N Ca Ca Ca P N Ca Ca Ca P N Ca Ca Ca P N Ca Ca Ca P N Ca S S Ag Ag Ge Ge S S Ag Ag S S S S Ag Ag Ge Ge S S Ag Ag S S S S Ag Ag Ge Ge S S Ag Ag S S S S Ag Ag Ge Ge S S Ag Ag S S S S Ag Ag Ge Ge S S Ag Ag S S S S Ag Ag Ge Ge S S Ag Ag S S S S Ag Ag Ge Ge S S Ag Ag S S S S Ag Ag Ge Ge S S Ag Ag S S", "substrate_atoms": 105, "positions_from_the_learned_potential_A": [[-7.05, 5.43, 6.62], [-9.4, 3.08, 7.66], [-9.4, 6.52, 7.97], [-7.05, 3.47, 7.68], [-7.05, 1.42, 9.14], [-7.05, 4.7, 9.65], [-9.4, 0.04, 11.05], [-9.4, 3.27, 11.11], [-7.05, 6.62, 11.04], [-7.05, 4.98, 12.69], [-7.05, 1.66, 12.69], [-9.39, 3.32, 14.35], [-9.39, 0.0, 14.35], [-7.05, 3.32, 14.35], [-7.05, 1.66, 16.01], [-7.05, 4.98, 16.01], [-9.39, 0.0, 17.67], [-9.39, 3.32, 17.67], [-7.05, 0.0, 17.67], [-7.05, 4.98, 19.33], [-7.05, 1.66, 19.33], [-9.39, 3.32, 21.0], [-9.39, 0.0, 21.0], [-7.05, 3.32, 21.0], [-7.05, 1.66, 22.66], [-7.05, 4.98, 22.66], [-9.42, 0.09, 24.35], [-9.44, 3.3, 24.05], [-7.07, 6.6, 24.36], [-7.32, 4.61, 25.79], [-7.06, 1.25, 26.51], [-9.59, 2.98, 28.01], [-9.52, 6.39, 27.32], [-7.14, 3.32, 27.62], [-7.05, 4.93, 29.22], [-2.35, 5.43, 6.62], [-4.7, 3.08, 7.66], [-4.7, 6.52, 7.97], [-2.35, 3.47, 7.68], [-2.35, 1.42, 9.14], [-2.35, 4.7, 9.65], [-4.7, 0.04, 11.05], [-4.7, 3.27, 11.11], [-2.35, 6.62, 11.04], [-2.35, 4.98, 12.69], [-2.35, 1.66, 12.69], [-4.7, 3.32, 14.35], [-4.7, 0.0, 14.35], [-2.35, 3.32, 14.35], [-2.35, 1.66, 16.01], [-2.35, 4.98, 16.01], [-4.7, 0.0, 17.67], [-4.7, 3.32, 17.67], [-2.35, 0.0, 17.67], [-2.35, 4.98, 19.33], [-2.35, 1.66, 19.33], [-4.7, 3.32, 21.0], [-4.7, 0.0, 21.0], [-2.35, 3.32, 21.0], [-2.35, 1.66, 22.66], [-2.35, 4.98, 22.66], [-4.69, 6.53, 24.44], [-4.7, 3.35, 24.13], [-2.33, 6.61, 24.28], [-1.9, 4.61, 25.74], [-2.27, 1.3, 26.32], [-4.58, 3.3, 27.52], [-4.62, 6.46, 27.36], [-2.16, 3.31, 27.55], [-1.99, 5.18, 28.92], [-11.75, 5.43, 6.62], [-0.0, 3.08, 7.66], [-0.01, 6.52, 7.97], [-11.75, 3.47, 7.68], [-11.74, 1.42, 9.14], [-11.74, 4.7, 9.65], [-0.0, 0.04, 11.05], [-0.01, 3.27, 11.11], [-11.75, 6.62, 11.04], [-11.74, 4.98, 12.69], [-11.74, 1.66, 12.69], [0.0, 3.32, 14.35], [0.0, 0.0, 14.35], [-11.74, 3.32, 14.35], [-11.74, 1.66, 16.01], [-11.74, 4.98, 16.01], [0.0, 0.0, 17.67], [0.0, 3.32, 17.67], [-11.74, 0.0, 17.67], [-11.74, 4.98, 19.33], [-11.74, 1.66, 19.33], [0.0, 3.32, 21.0], [0.0, 0.0, 21.0], [-11.74, 3.32, 21.0], [-11.74, 1.66, 22.66], [-11.74, 4.98, 22.66], [-14.08, 0.15, 24.19], [-14.06, 3.27, 23.94], [-11.75, 6.62, 24.26], [-11.92, 4.62, 25.75], [-11.82, 1.33, 26.24], [-14.04, 2.48, 28.39], [-14.05, 6.39, 27.11], [-11.89, 3.26, 27.58], [-12.06, 5.2, 28.86], [-6.77, 4.57, 50.98], [-3.96, 1.25, 50.98], [-6.14, 0.24, 50.33], [-4.6, 3.56, 50.33], [-2.95, 0.72, 49.13], [-7.78, 4.04, 49.13], [-2.82, 4.99, 49.09], [-7.91, 1.67, 49.09], [-4.36, 3.75, 47.34], [-6.37, 0.43, 47.33], [-3.99, 1.25, 47.28], [-6.73, 4.57, 47.29], [-3.19, 4.59, 45.2], [-7.54, 1.28, 45.21], [-2.86, 0.45, 45.08], [-7.87, 3.81, 45.08], [-6.49, 0.74, 43.38], [-4.25, 4.04, 43.38], [-6.34, 5.01, 43.38], [-4.4, 1.68, 43.38], [-7.87, 3.8, 41.68], [-2.86, 0.46, 41.68], [-7.53, 1.28, 41.55], [-3.19, 4.6, 41.56], [-6.72, 4.59, 39.5], [-4.02, 1.28, 39.5], [-6.38, 0.45, 39.38], [-4.34, 3.81, 39.37], [-2.97, 0.74, 37.68], [-7.77, 4.04, 37.68], [-2.81, 5.01, 37.67], [-7.92, 1.68, 37.68], [-4.35, 3.8, 35.98], [-6.38, 0.46, 35.97], [-4.01, 1.28, 35.85], [-6.72, 4.6, 35.86], [-3.15, 4.31, 33.61], [-7.96, 1.23, 33.84], [-2.79, 0.22, 33.84], [-8.71, 4.28, 34.34], [-6.68, 0.43, 32.26], [-4.68, 3.73, 32.16], [-6.71, 4.76, 32.48], [-4.59, 1.35, 32.24], [-8.59, 2.72, 31.85], [-4.42, 0.64, 29.65], [-7.33, 1.03, 30.24], [-4.38, 4.41, 30.12], [-13.82, 4.57, 50.98], [-11.0, 1.25, 50.98], [-13.18, 0.24, 50.33], [-11.64, 3.56, 50.33], [-10.0, 0.72, 49.13], [-0.73, 4.04, 49.13], [-9.86, 4.99, 49.09], [-0.87, 1.67, 49.09], [-11.4, 3.75, 47.34], [-13.41, 0.43, 47.33], [-11.04, 1.25, 47.28], [-13.78, 4.57, 47.29], [-10.24, 4.59, 45.2], [-0.49, 1.28, 45.21], [-9.91, 0.45, 45.08], [-0.82, 3.81, 45.08], [-13.54, 0.74, 43.38], [-11.3, 4.04, 43.38], [-13.38, 5.01, 43.38], [-11.44, 1.68, 43.38], [-0.83, 3.8, 41.68], [-9.91, 0.46, 41.68], [-0.49, 1.28, 41.55], [-10.24, 4.6, 41.56], [-13.76, 4.59, 39.5], [-11.06, 1.28, 39.5], [-13.43, 0.45, 39.38], [-11.39, 3.81, 39.37], [-10.01, 0.74, 37.68], [-0.73, 4.04, 37.68], [-9.86, 5.01, 37.67], [-0.88, 1.68, 37.68], [-11.4, 3.8, 35.98], [-13.43, 0.46, 35.97], [-11.05, 1.28, 35.85], [-13.76, 4.6, 35.86], [-10.87, 5.29, 33.79], [-0.32, 0.61, 33.5], [-10.7, 0.99, 32.83], [-13.63, 2.85, 34.11], [-14.01, 0.12, 31.35], [-11.26, 3.59, 32.4], [-13.97, 4.54, 30.93], [-12.15, 1.01, 30.51], [-1.6, 2.94, 32.13], [-9.7, 0.2, 29.81], [-1.61, 1.1, 30.3], [-9.98, 4.26, 30.54]], "relaxed_positions_A": [[-7.05, 5.43, 6.62], [-9.4, 3.08, 7.66], [-9.4, 6.52, 7.97], [-7.05, 3.47, 7.68], [-7.05, 1.42, 9.14], [-7.05, 4.7, 9.65], [-9.4, 0.04, 11.05], [-9.4, 3.27, 11.11], [-7.05, 6.62, 11.04], [-7.05, 4.98, 12.69], [-7.05, 1.66, 12.69], [-9.39, 3.32, 14.35], [-9.39, 0.0, 14.35], [-7.05, 3.32, 14.35], [-7.05, 1.66, 16.01], [-7.05, 4.98, 16.01], [-9.39, 0.0, 17.67], [-9.39, 3.32, 17.67], [-7.05, 0.0, 17.67], [-7.05, 4.98, 19.33], [-7.05, 1.66, 19.33], [-9.39, 3.32, 21.0], [-9.39, 0.0, 21.0], [-7.05, 3.32, 21.0], [-7.05, 1.66, 22.66], [-7.05, 4.98, 22.66], [-9.42, 0.04, 24.36], [-9.44, 3.3, 24.11], [-7.06, 6.6, 24.37], [-7.25, 4.65, 25.83], [-7.07, 1.3, 26.46], [-9.57, 3.07, 27.99], [-9.51, 6.37, 27.34], [-7.11, 3.33, 27.66], [-7.02, 5.03, 29.2], [-2.35, 5.43, 6.62], [-4.7, 3.08, 7.66], [-4.7, 6.52, 7.97], [-2.35, 3.47, 7.68], [-2.35, 1.42, 9.14], [-2.35, 4.7, 9.65], [-4.7, 0.04, 11.05], [-4.7, 3.27, 11.11], [-2.35, 6.62, 11.04], [-2.35, 4.98, 12.69], [-2.35, 1.66, 12.69], [-4.7, 3.32, 14.35], [-4.7, 0.0, 14.35], [-2.35, 3.32, 14.35], [-2.35, 1.66, 16.01], [-2.35, 4.98, 16.01], [-4.7, 0.0, 17.67], [-4.7, 3.32, 17.67], [-2.35, 0.0, 17.67], [-2.35, 4.98, 19.33], [-2.35, 1.66, 19.33], [-4.7, 3.32, 21.0], [-4.7, 0.0, 21.0], [-2.35, 3.32, 21.0], [-2.35, 1.66, 22.66], [-2.35, 4.98, 22.66], [-4.69, 6.57, 24.44], [-4.69, 3.33, 24.19], [-2.33, 6.6, 24.29], [-1.95, 4.64, 25.79], [-2.28, 1.33, 26.3], [-4.58, 3.28, 27.61], [-4.63, 6.46, 27.37], [-2.15, 3.3, 27.61], [-1.96, 5.19, 28.97], [-11.75, 5.43, 6.62], [-0.0, 3.08, 7.66], [-0.01, 6.52, 7.97], [-11.75, 3.47, 7.68], [-11.74, 1.42, 9.14], [-11.74, 4.7, 9.65], [-0.0, 0.04, 11.05], [-0.01, 3.27, 11.11], [-11.75, 6.62, 11.04], [-11.74, 4.98, 12.69], [-11.74, 1.66, 12.69], [0.0, 3.32, 14.35], [0.0, 0.0, 14.35], [-11.74, 3.32, 14.35], [-11.74, 1.66, 16.01], [-11.74, 4.98, 16.01], [0.0, 0.0, 17.67], [0.0, 3.32, 17.67], [-11.74, 0.0, 17.67], [-11.74, 4.98, 19.33], [-11.74, 1.66, 19.33], [0.0, 3.32, 21.0], [0.0, 0.0, 21.0], [-11.74, 3.32, 21.0], [-11.74, 1.66, 22.66], [-11.74, 4.98, 22.66], [-14.08, 0.12, 24.22], [-14.06, 3.27, 23.98], [-11.75, 6.61, 24.27], [-11.95, 4.65, 25.79], [-11.8, 1.36, 26.24], [-14.05, 2.45, 28.4], [-14.06, 6.4, 27.14], [-11.89, 3.26, 27.62], [-12.07, 5.2, 28.9], [-6.76, 4.57, 51.03], [-3.94, 1.24, 51.03], [-6.12, 0.24, 50.38], [-4.58, 3.56, 50.38], [-2.93, 0.72, 49.18], [-7.76, 4.04, 49.18], [-2.8, 4.99, 49.14], [-7.9, 1.67, 49.14], [-4.34, 3.74, 47.39], [-6.35, 0.43, 47.38], [-3.97, 1.25, 47.33], [-6.71, 4.57, 47.34], [-3.18, 4.59, 45.26], [-7.52, 1.28, 45.26], [-2.84, 0.45, 45.13], [-7.85, 3.8, 45.13], [-6.48, 0.74, 43.43], [-4.23, 4.04, 43.43], [-6.32, 5.0, 43.43], [-4.38, 1.68, 43.43], [-7.86, 3.8, 41.73], [-2.85, 0.45, 41.73], [-7.52, 1.27, 41.6], [-3.18, 4.59, 41.61], [-6.7, 4.59, 39.55], [-4.0, 1.28, 39.56], [-6.37, 0.45, 39.43], [-4.33, 3.8, 39.42], [-2.95, 0.74, 37.73], [-7.76, 4.04, 37.73], [-2.8, 5.0, 37.73], [-7.91, 1.68, 37.73], [-4.33, 3.8, 36.03], [-6.37, 0.45, 36.02], [-3.99, 1.27, 35.9], [-6.7, 4.59, 35.91], [-3.16, 4.32, 33.69], [-7.98, 1.18, 33.91], [-2.83, 0.23, 33.8], [-8.7, 4.53, 34.38], [-6.68, 0.46, 32.3], [-4.68, 3.76, 32.21], [-6.73, 4.76, 32.5], [-4.58, 1.36, 32.24], [-8.66, 2.74, 32.04], [-4.4, 0.67, 29.65], [-7.35, 1.13, 30.31], [-4.37, 4.53, 30.19], [-13.8, 4.57, 51.03], [-10.99, 1.24, 51.03], [-13.17, 0.24, 50.38], [-11.63, 3.56, 50.38], [-9.98, 0.72, 49.18], [-0.72, 4.04, 49.18], [-9.85, 4.99, 49.14], [-0.85, 1.67, 49.14], [-11.39, 3.74, 47.39], [-13.4, 0.43, 47.38], [-11.02, 1.25, 47.33], [-13.76, 4.57, 47.34], [-10.22, 4.59, 45.26], [-0.48, 1.28, 45.26], [-9.89, 0.45, 45.13], [-0.8, 3.8, 45.13], [-13.52, 0.74, 43.43], [-11.28, 4.04, 43.43], [-13.37, 5.0, 43.43], [-11.43, 1.68, 43.43], [-0.81, 3.8, 41.73], [-9.89, 0.45, 41.73], [-0.47, 1.27, 41.6], [-10.22, 4.59, 41.61], [-13.75, 4.59, 39.55], [-11.05, 1.28, 39.56], [-13.41, 0.45, 39.43], [-11.37, 3.8, 39.42], [-10.0, 0.74, 37.73], [-0.71, 4.04, 37.73], [-9.84, 5.0, 37.73], [-0.86, 1.68, 37.73], [-11.38, 3.8, 36.03], [-13.41, 0.45, 36.02], [-11.04, 1.27, 35.9], [-13.75, 4.59, 35.91], [-10.94, 5.29, 33.84], [-0.33, 0.65, 33.59], [-10.67, 0.85, 32.66], [-13.52, 2.86, 34.12], [-13.99, 0.15, 31.43], [-11.38, 3.62, 32.38], [-13.93, 4.56, 31.06], [-12.15, 1.02, 30.52], [-1.6, 2.93, 32.23], [-9.65, 0.22, 29.82], [-1.6, 1.12, 30.39], [-9.97, 4.28, 30.62]], "largest_force_eV_per_A": 0.046}, "notes_on_the_results": {"warnings": ["Ca₃PN's bare levels, and so the dipole, are those of its partly filled plane, and may be far from a real surface's. So may the line-up, where the crystals hardly bond.", "In r²SCAN's narrower gaps the two crystals' bands overlap, so charge that passes between them may make the offsets too small.", "The joined cell has rearranged, moving an atom of Ag in Ag₂GeS₃ by 2.2 Å, and another search could end elsewhere.", "The crystals have begun to react or mix, and the values include that. These atoms have lost at least half of their shortest bonds to their own crystal, and are bonded to the other: 1 S of Ag₂GeS₃ (from Ag to Ca) and 1 S of Ag₂GeS₃ (from Ge to Ca)."]}, "run_times": ["structure search with the learned potential PET-MAD and D3 (201 atoms): 506 s on 16 vCPUs (AMD EPYC).", "r²SCAN+rVV10 potentials and edges of a bulk crystal in our DFT code, 2 runs (5 to 12 atoms): 4 to 7 s each on 16 vCPUs (AMD EPYC).", "HSE06 band edges of a bulk crystal in our DFT code, 2 runs (5 to 12 atoms): 7 to 14 s each on 16 vCPUs (AMD EPYC).", "r²SCAN+rVV10 relaxation of a slab in our DFT code, 3 runs (96 to 201 atoms): 73 to 2,577 s each on 16 vCPUs (Intel Xeon).", "r²SCAN+rVV10 single point of a slab in our DFT code, 3 runs (96 to 201 atoms): 112 to 1,233 s each on 16 vCPUs (Intel Xeon)."]}